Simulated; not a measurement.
{"material": "P4/mbm Nb₃B₂(100) on Pm-3m Ca₃SnO(110)", "family": "metals on semiconductors and insulators", "design": {"substrate": "Ca3SnO", "film": "Nb3B2", "fit": 1}, "method": "One abrupt interface between two stoichiometric slabs in vacuum, at 0 K, with the film strained to the substrate. Indices are on the axes of each space group's standard setting. Each crystal was relaxed beforehand in r²SCAN+rVV10 in VASP. The learned potential PET-MAD ranked its faces and endings, and with D3 chose the arrangement, and but for magnetic metals and some other magnets set the film's thinning and inner displacements and each slab's far face, which DFT holds as they are. r²SCAN+rVV10 in our DFT code (PAW, 480 eV, dipole correction) relaxed up to 6 Å on each side of the interface, and the same atoms of each slab alone, for up to three pairs of endings. The values are those of the pair with the highest work of separation less the cost of its two cuts, which is the potential's less what the bare slabs gain in DFT. Band edges are those of the unstrained bulk crystals in HSE06, plus any spin–orbit shift from r²SCAN in VASP, lined up by the atoms' potentials in each slab's middle, and followed to the interface along any field there.", "check_against_measurements": {"summary": "The barriers were compared with published measurements on 249 pairs, whatever face was measured and with a pair's two barriers related by its measured gap, and were 0.45 eV off for electrons and 0.53 for holes (root mean square), with the largest misses on wide gaps. Their differences between two substrates under one metal beat predicting none, though for electrons only narrowly without the gaps of over 5 eV, but those between two metals on one substrate didn't: they were 0.44 eV off against 0.38, though 70% of those measured at 0.2 eV or more had the right sign. The works were compared with those of 62 pairs, mostly from liquid drops on ceramics or glass and then raised by 28% (the median by which the solid metals' calculated surface energies exceed their liquids' measured surface tensions), and were 0.76 J/m² too high on average, most of all on nitrides, SiC and diamond, and their differences were worse than predicting none (1.04 against 0.54 J/m²). The dipole is unchecked. Where two metals' barriers were calculated to differ by 0.65 eV or more, the measured difference was typically a third of that, so a ranking of metals is the calculation's, and may not hold in real contacts. The 25 electron barriers that were calculated at 0.6 eV or less, with 1.5 eV or more for holes, were 0.5 eV too low on average. About a fifth of the library was added after this comparison: most of its magnets, ordered alloys and semimetals, every crystal of over 24 atoms, and those with Pr, Nd or a noble gas. Eleven electron barriers with those metals, seven of them Cr's, were then 0.77 eV off, or 0.43 without Cr on BN, which was 2.2 eV too low. Three more were stopped unfinished.", "properties": {"electron barrier": {"bar": "missed, with an error in a change of substrate of 0.63 eV, against a bar of 0.40 and 1.31 for predicting no change", "least_change_taken_as_resolved": "0.65 eV"}, "hole barrier": {"bar": "missed, with an error in a change of substrate of 0.80 eV, against a bar of 0.40 and 1.71 for predicting no change", "least_change_taken_as_resolved": "0.8 eV"}}, "failed": {"a barrier's change between two metals on one substrate": "an error of 0.44 eV, against a bar of 0.40 and 0.38 for predicting no change", "work of separation": "an error in a change of 1.04 J/m², against a bar of 0.45 and 0.54 for predicting no change"}}, "known_limit": "Against measurements of liquid metals on crystals with a gap, this method's works of separation did worse than predicting no change. They are those of ideal, clean faces, and can be many times the measured ones, above all on diamond, SiC and nitrides.", "warnings": ["Nothing tests how far the two crystals would react in time, or whether this interface could be grown. Other faces, endings or oxygen contents can give very different values."], "caution": "Some of these results are doubtful; see the notes after them.", "substrate": {"formula": "Ca3SnO", "space_group": "Pm-3m", "lattice_lengths_A": [4.809, 4.809, 4.809], "face": "(110)", "cells_in_the_ending": 1, "outer_planes_before_relaxing": "Ca, CaSnO at 1.7 Å (the cut goes through a plane of Ca₂, and leaves it partly filled, with Ca)", "on_the_relaxed_bare_face": "each element's outermost atom lies at a depth of 0.0 Å for Ca, 1.4 Å for O and 1.4 Å for Sn", "hse06_gap_eV": 0.24, "r2scan_rvv10_gap_without_spin_orbit_coupling_eV": 0.12, "spin_orbit_coupling_included": true, "bare_ionisation_energy_eV": 1.86, "bare_electron_affinity_eV": 1.62}, "film": {"formula": "Nb3B2", "space_group": "P4/mbm", "lattice_lengths_A": [6.195, 6.195, 3.289], "face": "(100)", "cells_in_the_ending": 1, "outer_planes_before_relaxing": "Nb, B at 0.5 Å, Nb at 1.1 Å, B at 1.8 Å", "on_the_relaxed_bare_face": "each element's outermost atom lies at a depth of 0.0 Å for Nb and 0.5 Å for B", "note": "The lattice lengths are the unstrained crystal's, and the bare levels the strained film's.", "bare_work_function_eV": 3.98}, "fit": "5 cells of Nb₃B₂(100) on 3 of Ca₃SnO(110), with [01-1] along [1-10], in 98.1 Å² and 205 atoms; the film is strained by +0.8% and −4.4% in the plane and +1.2% along its normal", "values": {"electron_barrier_eV": 0.46, "hole_barrier_eV": -0.22, "work_of_separation_J_per_m2": 1.81, "shortest_distance_across_A": 2.55, "interface_dipole_eV": 1.9}, "standard_errors": {"electron_barrier_eV": 0.22, "hole_barrier_eV": 0.22, "interface_dipole_eV": 0.22}, "definitions": {"electron_barrier_eV": "The substrate's conduction edge less the Fermi level.", "hole_barrier_eV": "The Fermi level less the substrate's valence edge.", "work_of_separation_J_per_m2": "The energy to part the interface into two relaxed slabs, with the film still strained.", "shortest_distance_across_A": "The shortest distance between an atom of the substrate and one of the film.", "interface_dipole_eV": "How far joining raises the film's levels against the substrate's, from where a common vacuum level puts them.", "standard_errors": "Rough allowances for tied endings, a field in a slab, charge in r²SCAN's bands or a semimetal's gap on the k-mesh. They aren't statistical, and leave out the method's own error."}, "search": ["the learned potential PET-MAD, with D3's dispersion, relaxed 48 placings of 3 pairs of endings, and has a work of separation of 1.90 J/m² for this one", "Ca₃SnO ends, before relaxing and in one cell of its face, in Ca, CaSnO at 1.7 Å (the cut goes through a plane of Ca₂, and leaves it partly filled, with Ca)", "Nb₃B₂ ends, before relaxing and in one cell of its face, in Nb, B at 0.5 Å, Nb at 1.1 Å, B at 1.8 Å"], "other_endings": ["in the same DFT with Nb₃B₂ ending in Nb, B at 0.7 Å, Nb at 1.1 Å, Nb at 2.0 Å, which ranks 0.09 J/m² behind: electron barrier 0.56 eV, hole barrier −0.32 eV, dipole +1.33 eV and work of separation 2.06 J/m², with a bare work function of 3.51 eV for Nb₃B₂ and Nb–O nearest across (its joined cell's furthest atom, of Ca, moved 3.02 Å; less sure, for charge in r²SCAN's own bands, a negative barrier and a rearranged joined cell)", "in the same DFT with Nb₃B₂ ending in B, Nb at 0.5 Å, Nb at 1.3 Å, B at 1.8 Å, which ranks 0.66 J/m² behind: electron barrier 0.48 eV, hole barrier −0.24 eV, dipole +2.45 eV and work of separation 1.47 J/m², with a bare work function of 4.55 eV for Nb₃B₂ and B–Sn nearest across (its joined cell's furthest atom, of Ca, moved 2.44 Å; less sure, for charge in r²SCAN's own bands, a negative barrier, a rearranged joined cell and the start of a reaction or of mixing)"], "bonding": "shortest distance across 2.55 Å (B–Ca, the film's atom first); contacts within 1.17 times their covalent radii and 0.7 Å of both atoms' shortest: B–Ca 7.1 per nm² at 2.55–3.02 Å, Nb–Ca 15.3 per nm² at 2.79–3.61 Å, Nb–Sn 6.1 per nm² at 2.91–3.33 Å", "structure": {"cell_A": [[0.0, 6.801, 0.0], [-14.426, 0.0, 0.0], [0.0, 0.0, 50.4]], "symbols": "Ca Ca Sn O Ca Ca Ca Sn O Ca Ca Ca Sn O Ca Ca Ca Sn O Ca Ca Ca Sn O Ca Ca Ca Sn O Ca Ca Ca Sn O Ca Ca Ca Sn O Ca Ca Ca Sn O Ca Ca Ca Sn O Ca Ca Ca Sn O Ca Ca Ca Sn O Ca Ca Ca Sn O Ca Ca Ca Sn O Ca Ca Ca Sn O Ca Ca Ca Sn O Ca Ca Ca Sn O Ca Ca Ca Sn O Ca Ca Ca Sn O Ca Ca Ca Sn O Ca Ca Ca Sn O Ca Nb B Nb B Nb Nb B Nb B Nb Nb B Nb B Nb Nb B Nb B Nb Nb B Nb B Nb Nb B Nb B Nb Nb B Nb B Nb Nb B Nb B Nb Nb B Nb B Nb Nb B Nb B Nb Nb B Nb B Nb Nb B Nb B Nb Nb B Nb B Nb Nb B Nb B Nb Nb B Nb B Nb Nb B Nb B Nb Nb B Nb B Nb Nb B Nb B Nb Nb B Nb B Nb Nb B Nb B Nb", "substrate_atoms": 105, "positions_from_the_learned_potential_A": [[-7.22, 5.44, 7.34], [-9.62, 3.31, 8.65], [-9.62, 6.73, 8.75], [-7.22, 3.6, 8.7], [-7.21, 1.62, 10.18], [-7.21, 5.02, 10.53], [-9.62, 0.03, 12.09], [-9.62, 3.36, 12.11], [-7.22, 6.8, 12.12], [-7.21, 5.1, 13.78], [-7.21, 1.7, 13.78], [-9.62, 3.4, 15.48], [-9.62, 0.0, 15.48], [-7.21, 3.4, 15.48], [-7.21, 1.7, 17.18], [-7.21, 5.1, 17.18], [-9.62, 0.0, 18.88], [-9.62, 3.4, 18.88], [-7.21, 0.0, 18.88], [-7.21, 5.1, 20.58], [-7.21, 1.7, 20.58], [-9.62, 3.4, 22.28], [-9.62, 0.0, 22.28], [-7.21, 3.4, 22.28], [-7.21, 1.7, 23.98], [-7.21, 5.1, 23.98], [-9.58, 0.06, 25.68], [-9.62, 3.41, 25.58], [-7.16, 0.01, 25.63], [-7.13, 5.09, 27.3], [-7.04, 1.73, 27.41], [-9.73, 3.1, 28.83], [-9.37, 0.1, 28.89], [-7.32, 3.46, 28.79], [-8.05, 4.66, 30.49], [-2.41, 5.44, 7.34], [-4.81, 3.31, 8.65], [-4.81, 6.73, 8.75], [-2.41, 3.6, 8.7], [-2.41, 1.62, 10.18], [-2.41, 5.02, 10.53], [-4.81, 0.03, 12.09], [-4.81, 3.36, 12.11], [-2.41, 6.8, 12.12], [-2.4, 5.1, 13.78], [-2.4, 1.7, 13.78], [-4.81, 3.4, 15.48], [-4.81, 0.0, 15.48], [-2.4, 3.4, 15.48], [-2.4, 1.7, 17.18], [-2.4, 5.1, 17.18], [-4.81, 0.0, 18.88], [-4.81, 3.4, 18.88], [-2.4, 0.0, 18.88], [-2.4, 5.1, 20.58], [-2.4, 1.7, 20.58], [-4.81, 3.4, 22.28], [-4.81, 0.0, 22.28], [-2.4, 3.4, 22.28], [-2.4, 1.7, 23.98], [-2.4, 5.1, 23.98], [-4.78, 6.78, 25.61], [-4.79, 3.43, 25.64], [-2.43, 0.04, 25.73], [-2.59, 5.17, 27.87], [-2.53, 1.88, 27.25], [-5.31, 3.28, 29.95], [-4.96, 0.05, 29.3], [-2.13, 3.29, 28.96], [-2.39, 1.66, 30.38], [-12.03, 5.44, 7.34], [-0.0, 3.31, 8.65], [-0.0, 6.73, 8.75], [-12.03, 3.6, 8.7], [-12.02, 1.62, 10.18], [-12.02, 5.02, 10.53], [-0.0, 0.03, 12.09], [-0.0, 3.36, 12.11], [-12.02, 6.8, 12.12], [-12.02, 5.1, 13.78], [-12.02, 1.7, 13.78], [0.0, 3.4, 15.48], [0.0, 0.0, 15.48], [-12.02, 3.4, 15.48], [-12.02, 1.7, 17.18], [-12.02, 5.1, 17.18], [0.0, 0.0, 18.88], [0.0, 3.4, 18.88], [-12.02, 0.0, 18.88], [-12.02, 5.1, 20.58], [-12.02, 1.7, 20.58], [0.0, 3.4, 22.28], [0.0, 0.0, 22.28], [-12.02, 3.4, 22.28], [-12.02, 1.7, 23.98], [-12.02, 5.1, 23.98], [-0.08, 6.73, 25.74], [-0.0, 3.35, 25.66], [-12.08, 6.76, 25.73], [-11.98, 4.9, 27.17], [-12.13, 1.47, 27.61], [-14.32, 3.42, 28.91], [-14.42, 6.62, 29.64], [-12.03, 3.43, 28.93], [-11.55, 5.48, 30.3], [-14.21, 0.0, 43.06], [-10.55, 3.41, 42.54], [-11.76, 1.23, 42.22], [-12.85, 5.94, 41.36], [-12.25, 3.63, 40.92], [-13.7, 0.92, 40.07], [-11.45, 1.79, 39.61], [-13.19, 5.3, 38.95], [-12.05, 0.63, 38.31], [-12.68, 2.87, 37.85], [-14.12, 0.15, 36.95], [-10.61, 3.35, 36.49], [-11.75, 1.22, 35.85], [-12.9, 5.87, 35.18], [-12.26, 3.63, 34.71], [-13.7, 0.93, 33.86], [-11.42, 1.82, 33.41], [-13.26, 5.32, 32.59], [-12.0, 0.63, 32.26], [-12.7, 2.67, 31.61], [-2.67, 1.36, 43.06], [-13.43, 4.77, 42.54], [-0.22, 2.59, 42.22], [-1.31, 0.49, 41.36], [-0.71, 4.99, 40.92], [-2.16, 2.28, 40.07], [-14.33, 3.15, 39.61], [-1.65, 6.66, 38.95], [-0.51, 1.99, 38.31], [-1.14, 4.23, 37.85], [-2.58, 1.51, 36.95], [-13.49, 4.71, 36.48], [-0.21, 2.58, 35.84], [-1.35, 0.43, 35.18], [-0.71, 5.01, 34.71], [-2.15, 2.28, 33.82], [-14.29, 3.23, 33.35], [-1.6, 6.65, 32.61], [-0.47, 2.09, 32.19], [-1.23, 4.22, 31.64], [-5.56, 2.72, 43.06], [-1.89, 6.13, 42.54], [-3.11, 3.95, 42.22], [-4.19, 1.85, 41.36], [-3.59, 6.35, 40.92], [-5.04, 3.64, 40.07], [-2.79, 4.51, 39.61], [-4.53, 1.22, 38.95], [-3.39, 3.35, 38.31], [-4.02, 5.59, 37.85], [-5.47, 2.87, 36.95], [-1.95, 6.07, 36.49], [-3.08, 3.93, 35.84], [-4.23, 1.79, 35.18], [-3.6, 6.36, 34.73], [-5.03, 3.64, 33.87], [-2.76, 4.55, 33.4], [-4.56, 1.23, 32.6], [-3.38, 3.42, 32.2], [-4.09, 5.56, 31.74], [-8.44, 4.08, 43.06], [-4.78, 0.69, 42.54], [-5.99, 5.31, 42.22], [-7.08, 3.21, 41.36], [-6.48, 0.91, 40.92], [-7.93, 5.0, 40.07], [-5.68, 5.87, 39.61], [-7.42, 2.58, 38.95], [-6.28, 4.71, 38.31], [-6.91, 0.15, 37.85], [-8.35, 4.23, 36.95], [-4.83, 0.63, 36.49], [-5.97, 5.3, 35.86], [-7.12, 3.14, 35.2], [-6.48, 0.92, 34.74], [-7.9, 4.99, 33.88], [-5.66, 5.92, 33.44], [-7.43, 2.56, 32.66], [-6.22, 4.77, 32.26], [-6.96, 0.14, 31.7], [-11.33, 5.44, 43.06], [-7.66, 2.05, 42.54], [-8.88, 6.67, 42.22], [-9.96, 4.57, 41.36], [-9.36, 2.27, 40.92], [-10.81, 6.37, 40.07], [-8.56, 0.43, 39.61], [-10.3, 3.94, 38.95], [-9.16, 6.07, 38.31], [-9.79, 1.51, 37.85], [-11.24, 5.59, 36.95], [-7.72, 1.99, 36.5], [-8.86, 6.65, 35.86], [-10.01, 4.5, 35.2], [-9.38, 2.27, 34.74], [-10.83, 6.33, 33.88], [-8.54, 0.46, 33.45], [-10.3, 3.88, 32.63], [-9.15, 6.07, 32.33], [-9.85, 1.31, 31.69]], "relaxed_positions_A": [[-7.22, 5.44, 7.34], [-9.62, 3.31, 8.65], [-9.62, 6.73, 8.75], [-7.22, 3.6, 8.7], [-7.21, 1.62, 10.18], [-7.21, 5.02, 10.53], [-9.62, 0.03, 12.09], [-9.62, 3.36, 12.11], [-7.22, 6.8, 12.12], [-7.21, 5.1, 13.78], [-7.21, 1.7, 13.78], [-9.62, 3.4, 15.48], [-9.62, 0.0, 15.48], [-7.21, 3.4, 15.48], [-7.21, 1.7, 17.18], [-7.21, 5.1, 17.18], [-9.62, 0.0, 18.88], [-9.62, 3.4, 18.88], [-7.21, 0.0, 18.88], [-7.21, 5.1, 20.58], [-7.21, 1.7, 20.58], [-9.62, 3.4, 22.28], [-9.62, 0.0, 22.28], [-7.21, 3.4, 22.28], [-7.21, 1.7, 23.98], [-7.21, 5.1, 23.98], [-9.58, 0.05, 25.65], [-9.62, 3.39, 25.57], [-7.16, 0.01, 25.62], [-7.15, 5.08, 27.3], [-7.07, 1.71, 27.41], [-9.71, 3.1, 28.82], [-9.43, 0.09, 28.83], [-7.32, 3.45, 28.79], [-8.04, 4.71, 30.48], [-2.41, 5.44, 7.34], [-4.81, 3.31, 8.65], [-4.81, 6.73, 8.75], [-2.41, 3.6, 8.7], [-2.41, 1.62, 10.18], [-2.41, 5.02, 10.53], [-4.81, 0.03, 12.09], [-4.81, 3.36, 12.11], [-2.41, 6.8, 12.12], [-2.4, 5.1, 13.78], [-2.4, 1.7, 13.78], [-4.81, 3.4, 15.48], [-4.81, 0.0, 15.48], [-2.4, 3.4, 15.48], [-2.4, 1.7, 17.18], [-2.4, 5.1, 17.18], [-4.81, 0.0, 18.88], [-4.81, 3.4, 18.88], [-2.4, 0.0, 18.88], [-2.4, 5.1, 20.58], [-2.4, 1.7, 20.58], [-4.81, 3.4, 22.28], [-4.81, 0.0, 22.28], [-2.4, 3.4, 22.28], [-2.4, 1.7, 23.98], [-2.4, 5.1, 23.98], [-4.79, 6.77, 25.61], [-4.81, 3.44, 25.64], [-2.43, 0.04, 25.71], [-2.57, 5.14, 27.88], [-2.57, 1.87, 27.21], [-5.29, 3.3, 29.89], [-4.98, 0.04, 29.33], [-2.15, 3.23, 28.91], [-2.4, 1.65, 30.4], [-12.03, 5.44, 7.34], [-0.0, 3.31, 8.65], [-0.0, 6.73, 8.75], [-12.03, 3.6, 8.7], [-12.02, 1.62, 10.18], [-12.02, 5.02, 10.53], [-0.0, 0.03, 12.09], [-0.0, 3.36, 12.11], [-12.02, 6.8, 12.12], [-12.02, 5.1, 13.78], [-12.02, 1.7, 13.78], [0.0, 3.4, 15.48], [0.0, 0.0, 15.48], [-12.02, 3.4, 15.48], [-12.02, 1.7, 17.18], [-12.02, 5.1, 17.18], [0.0, 0.0, 18.88], [0.0, 3.4, 18.88], [-12.02, 0.0, 18.88], [-12.02, 5.1, 20.58], [-12.02, 1.7, 20.58], [0.0, 3.4, 22.28], [0.0, 0.0, 22.28], [-12.02, 3.4, 22.28], [-12.02, 1.7, 23.98], [-12.02, 5.1, 23.98], [-0.08, 6.74, 25.71], [-0.0, 3.35, 25.66], [-12.08, 6.77, 25.71], [-11.96, 4.91, 27.15], [-12.09, 1.5, 27.55], [-14.32, 3.34, 28.93], [-14.47, 6.49, 29.78], [-12.02, 3.45, 28.87], [-11.56, 5.45, 30.32], [-14.21, 0.0, 43.13], [-10.55, 3.42, 42.61], [-11.76, 1.23, 42.29], [-12.85, 5.94, 41.42], [-12.25, 3.63, 40.99], [-13.7, 0.93, 40.14], [-11.44, 1.79, 39.68], [-13.18, 5.3, 39.02], [-12.05, 0.63, 38.38], [-12.68, 2.87, 37.92], [-14.12, 0.15, 37.02], [-10.61, 3.35, 36.55], [-11.75, 1.22, 35.91], [-12.89, 5.87, 35.24], [-12.25, 3.65, 34.76], [-13.7, 0.93, 33.93], [-11.41, 1.82, 33.49], [-13.25, 5.35, 32.66], [-11.99, 0.65, 32.29], [-12.68, 2.7, 31.73], [-2.67, 1.36, 43.13], [-13.43, 4.78, 42.61], [-0.22, 2.59, 42.29], [-1.31, 0.5, 41.42], [-0.71, 4.99, 40.99], [-2.16, 2.29, 40.14], [-14.33, 3.15, 39.68], [-1.64, 6.66, 39.02], [-0.5, 1.99, 38.38], [-1.14, 4.23, 37.92], [-2.58, 1.51, 37.02], [-13.49, 4.71, 36.54], [-0.2, 2.58, 35.9], [-1.36, 0.44, 35.23], [-0.71, 5.02, 34.76], [-2.16, 2.27, 33.87], [-14.28, 3.24, 33.44], [-1.6, 6.67, 32.69], [-0.45, 2.11, 32.23], [-1.21, 4.23, 31.73], [-5.55, 2.72, 43.13], [-1.89, 6.14, 42.61], [-3.11, 3.95, 42.29], [-4.19, 1.86, 41.42], [-3.59, 6.35, 40.99], [-5.04, 3.65, 40.14], [-2.79, 4.51, 39.68], [-4.53, 1.22, 39.02], [-3.39, 3.35, 38.38], [-4.02, 5.59, 37.92], [-5.46, 2.87, 37.02], [-1.95, 6.08, 36.54], [-3.09, 3.94, 35.9], [-4.23, 1.79, 35.22], [-3.59, 6.38, 34.77], [-5.04, 3.63, 33.93], [-2.76, 4.56, 33.46], [-4.56, 1.26, 32.65], [-3.37, 3.44, 32.22], [-4.07, 5.58, 31.79], [-8.44, 4.08, 43.13], [-4.78, 0.7, 42.61], [-5.99, 5.31, 42.29], [-7.08, 3.22, 41.42], [-6.48, 0.91, 40.99], [-7.93, 5.01, 40.14], [-5.67, 5.87, 39.68], [-7.41, 2.58, 39.02], [-6.28, 4.71, 38.38], [-6.91, 0.15, 37.92], [-8.35, 4.23, 37.02], [-4.83, 0.64, 36.54], [-5.96, 5.31, 35.92], [-7.12, 3.16, 35.24], [-6.48, 0.94, 34.77], [-7.91, 5.0, 33.94], [-5.66, 5.93, 33.49], [-7.42, 2.59, 32.72], [-6.23, 4.78, 32.28], [-6.96, 0.16, 31.73], [-11.32, 5.44, 43.13], [-7.66, 2.06, 42.61], [-8.88, 6.67, 42.29], [-9.96, 4.58, 41.42], [-9.36, 2.27, 40.99], [-10.81, 6.37, 40.14], [-8.56, 0.43, 39.68], [-10.3, 3.94, 39.02], [-9.16, 6.07, 38.38], [-9.79, 1.51, 37.92], [-11.24, 5.59, 37.02], [-7.71, 2.0, 36.55], [-8.86, 6.66, 35.92], [-10.01, 4.51, 35.25], [-9.36, 2.29, 34.78], [-10.83, 6.31, 33.94], [-8.54, 0.46, 33.51], [-10.27, 3.89, 32.7], [-9.14, 6.07, 32.35], [-9.85, 1.28, 31.7]], "largest_force_eV_per_A": 0.063}, "notes_on_the_results": {"warnings": ["Ca₃SnO's bare levels, and so the dipole, are those of its partly filled plane, and may be far from a real surface's. So may the line-up, where the crystals hardly bond.", "r²SCAN all but closes Ca₃SnO's gap, so its edges are less sure.", "The Fermi level has reached r²SCAN's own valence band, whose carriers hold it back, so the barriers are less sure. The edges are read just behind the relaxed atoms.", "A negative barrier's size isn't reliable, since the edges were corrected after the charge had settled, and the k-mesh misses the band's extremum. It means that there is little or no barrier, and that the other is about the gap.", "The joined cell has rearranged, moving an atom of Ca in Ca₃SnO by 3.4 Å, and another search could end elsewhere.", "The crystals have begun to react or mix, and the values include that. These atoms have lost at least half of their shortest bonds to their own crystal, and are bonded to the other: 1 Ca of Ca₃SnO (from O to B)."]}, "run_times": ["structure search with the learned potential PET-MAD and D3 (205 atoms): 428 s on 16 vCPUs (Intel Xeon).", "r²SCAN+rVV10 potentials and edges of a bulk crystal in our DFT code (5 atoms): 4 s on 16 vCPUs (AMD EPYC).", "HSE06 band edges of a bulk crystal in our DFT code (5 atoms): 8 s on 16 vCPUs (AMD EPYC).", "r²SCAN+rVV10 relaxation of a slab in our DFT code, 7 runs (100 to 205 atoms): 113 to 2,051 s each on 16 vCPUs (Intel Xeon).", "r²SCAN+rVV10 single point of a slab in our DFT code, 3 runs (205 atoms): 232 to 287 s each on 60 vCPUs (AMD EPYC, Intel Xeon).", "r²SCAN+rVV10 single point of a slab in our DFT code, 4 runs (100 to 105 atoms): 45 to 235 s each on 16 vCPUs (Intel Xeon)."]}